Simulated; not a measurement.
{"formula": "Sr4RhGe", "space_group": "C2/c", "property": "Bader charges", "method": {"name": "r²SCAN, with Bader's analysis of the density", "program": "our DFT code", "known_error": "In our tests on over 100 crystals, our DFT code's and VASP's mean charges of an element differed by 0.01 e in the median, and by about 0.3 e at most, in perchlorates, where our DFT code's match a calculation with all the electrons."}, "notes": ["A Bader charge is not an oxidation state: in a salt it's usually smaller, and in an alloy it also counts how the atoms share the space.", "Our own script averages the atoms' charges, and gives any maximum of the density on a bond between two like atoms of a non-metal or metalloid to those atoms.", "Electrons between the atoms, as in an electride, count as an atom's unless the density has a maximum there."], "caution": "The crystal's structure or ground state is in some doubt; see the notes after the results.", "structure": {"cell": {"a": 9.809, "b": 14.318, "c": 6.916, "beta": 122.71}, "sites": [["Sr", "8f", 0.1223, 0.1751, 0.0869], ["Sr", "8f", 0.207, 0.4428, 0.2761], ["Rh", "4e", 0, 0.0019, 0.25], ["Ge", "4e", 0, 0.6361, 0.25]], "relaxed_in": "r²SCAN", "starting_structure": "a guess, made by putting other elements into a known structure and scaling its cell"}, "values": {"mean_charges_e": {"Sr": 1.13, "Rh": -2.06, "Ge": -2.45}, "mean_basin_volumes_Å3": {"Sr": 26.5, "Rh": 41.7, "Ge": 56.6}}, "ground_state": {"method": "r²SCAN", "program": "our DFT code", "energy_above_hull_meV_per_atom": 60, "magnetic_order": "ferromagnetic", "kind_of_order_is_decided_in_this_method": false}, "notes_on_the_results": {"notes": ["The remaining notes are on the crystal's structure and ground state.", "The magnetic order is undecided, since a rougher run with opposed spins, which are slight within the atomic spheres, ended near or below parallel spins and wasn't followed up. DFT often gives a metal weak moments that the real one lacks, so this one's may not be real."]}, "run_times": {"this_property": ["Our DFT code, r²SCAN single point with Bader charges, 2 runs (12 atoms, 224 k-points, spin-polarised): 1.7 to 2.5 min each on 16 vCPUs (AMD EPYC)."]}}